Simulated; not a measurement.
{"formula": "Ti2Ir6B", "space_group": "P4/mmm", "property": "Bader charges", "method": {"name": "r²SCAN, with Bader's analysis of the density", "program": "our DFT code", "known_error": "In our tests on over 100 crystals, our DFT code's and VASP's mean charges of an element differed by 0.01 e in the median, and by about 0.3 e at most, in perchlorates, where our DFT code's match a calculation with all the electrons."}, "notes": ["Sites are numbered by element in the order of the structure's list, and are given only where an element's atoms differ by 0.05 e or more.", "A Bader charge is not an oxidation state: in a salt it's usually smaller, and in an alloy it also counts how the atoms share the space.", "Our own script averages the atoms' charges, and gives any maximum of the density on a bond between two like atoms of a non-metal or metalloid to those atoms.", "Electrons between the atoms, as in an electride, count as an atom's unless the density has a maximum there.", "The values leave out spin–orbit coupling."], "values": {"mean_charges_e": {"Ti": 1.67, "Ir": -0.59, "B": 0.23}, "charges_of_unlike_sites_e": {"Ir1": -0.62, "Ir2": -0.61, "Ir3": -0.56}, "mean_basin_volumes_Å3": {"Ti": 8.9, "Ir": 17.0, "B": 4.6}}, "structure": {"cell": {"a": 3.996, "c": 7.785}, "sites": [["Ti", "2g", 0, 0, 0.2659], ["Ir", "2e", 0, 0.5, 0.5], ["Ir", "2f", 0, 0.5, 0], ["Ir", "2h", 0.5, 0.5, 0.2624], ["B", "1c", 0.5, 0.5, 0]], "relaxed_in": "r²SCAN", "starting_structure": "a guess, made by putting other elements into another crystal's structure, and relaxing or resizing it with learned potentials"}, "ground_state": {"method": "r²SCAN", "program": "our DFT code", "energy_above_hull_meV_per_atom": 103, "magnetic_order": "none"}, "notes_on_the_results": {"notes": ["The remaining notes are on the crystal's structure and ground state.", "Another structure of this formula, one built by analogy with a form of Ti₂Rh₆B, in space group Fm-3m, lies 98 meV per atom below the crystal."]}, "run_times": {"this_property": ["Our DFT code, r²SCAN single point with Bader charges (9 atoms, 810 k-points): 62 s on 4 vCPUs (Intel Xeon)."]}}